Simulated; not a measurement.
{"subject": "Segregation of Al to the Σ5 (210)[001] symmetric tilt boundary of Cu (fcc)", "series": ["Guests at the Σ5 (210)[001] symmetric tilt boundary of Cu (fcc), in which the guest changes", "Al at the grain boundaries of Cu (fcc), in which the boundary changes", "Al at the Σ5 (210)[001] symmetric tilt boundary of fcc metals, in which the host changes"], "method": "Plane-wave PAW r²SCAN in our DFT code, at a cutoff of 450 eV, with no spin–orbit coupling, zero-point energy or entropy. The periodic cell has 180 sites and one guest for every 0.86 nm² of the boundary, 8.8 Å from its images. Its size is fixed, and its second boundary, whose atoms are held, is 12.3 Å away. The learned potential PET-MAD proposed forms at the boundary from 20 starts. r²SCAN relaxed 6 of those forms, mostly the likeliest to be lowest. The perfect crystal, in a cell of 108 sites, was searched likewise. The starts had the guest both on sites and in holes, and an atom that it replaces goes to the perfect crystal. A guest beside a vacancy wasn't tried, and a large one may lie lower there. Relaxations ran to 0.015 eV/Å, looser than the program's default, on 4 k-points with a Gaussian smearing of 0.25 eV. Each energy is a single point on 27 k-points, at a smearing of 0.15 eV, with a search for lower electronic states, extrapolated to no smearing. In those the program solves a few k-points and interpolates to the rest, which isn't its default, and the search's trials take a coarser mesh. The other cells' meshes are about as dense. The other methods are such single points on r²SCAN's lowest structures, scaled to their own volume of Cu: PBEsol (360 eV, lengths × 0.9964) and RPBE (360 eV, lengths × 1.0269). Neighbours are an element's atoms up to 1.25 times as far as its nearest. A segregation energy is a form's energy less that of the guest's lowest form in the perfect crystal, so a negative one means that the boundary binds it. Whether the guest would dissolve or precipitate isn't tested.", "known_errors": "In our tests on 14 cases in metals, twice the area moved the lowest segregation energy by 0.04 eV on average (6% of the mean size, and at most 0.20 eV), and the change in the work of separation by 0.05 eV on average (5% of the mean size, and at most 0.39 eV). Harder searches on other potentials found a form over 0.05 eV lower, in the bulk or at the boundary, in none of 40 random cases, and on the faces in 1 of 40.", "lab_check": "This sort missed its lab check, of segregation energies in metals. Differences between guests' enthalpies in one metal were off by 0.43 eV, or 139% of their measured size. The median of three of our higher-energy boundaries stood for a polycrystal. Ours is the lowest site's energy at 0 K, while a measurement is made hot, and averages over many sites.", "clean_boundary": {"method": "r²SCAN", "crystal": "fcc", "sigma": 5, "disorientation_deg": 36.87, "energy_J_m2": 0.999, "excess_volume_A": 0.35, "work_of_separation_J_m2": 2.86, "roomiest_hole_radius_A": 2.02, "roomiest_hole_radius_in_the_bulk_A": 1.79, "repeat_in_coincidence_cells": 1, "found_by": "A search of 1,082 trials on interatomic potentials, ranked by the learned PET-MAD, varied the grains' slide, the boundary's number of atoms and its repeat, at the crystal's composition. r²SCAN relaxed the lowest candidates, and this is the lowest of those that ended soundly, or the simplest that ties with it."}, "in_the_perfect_crystal": [{"form": "in place of Cu", "r²SCAN": {"site_without_the_guest": {"neighbours": "12 Cu at a mean 2.53 Å", "Voronoi_volume_A3": 11.4}, "guest_to_neighbours_A": {"Cu": [2.54, 2.54, 2.54, 2.54, 2.54, 2.54, 2.54, 2.54, 2.54, 2.54, 2.55, 2.55]}, "guest_Voronoi_volume_A3": 11.7, "largest_move_of_the_host_A": 0.02, "guest_Bader_charge_e": 1.75}}], "at_the_boundary": [{"form": "in place of Cu, on the plane (the roomiest site)", "such_places_per_nm2": 7.0, "r²SCAN": {"site_without_the_guest": {"neighbours": "12 Cu at a mean 2.63 Å", "Voronoi_volume_A3": 13.3}, "guest_to_neighbours_A": {"Cu": [2.63, 2.63, 2.63, 2.63, 2.63, 2.63, 2.63, 2.63, 2.66, 2.66, 2.71, 2.72]}, "guest_Voronoi_volume_A3": 13.6, "largest_move_of_the_host_A": 0.05, "guest_Bader_charge_e": 1.44, "segregation_energy_eV": -0.16}}, {"form": "in place of Cu, 1.7 Å from the plane", "such_places_per_nm2": 13.99, "r²SCAN": {"site_without_the_guest": {"neighbours": "11 Cu at a mean 2.55 Å", "Voronoi_volume_A3": 12.5}, "guest_to_neighbours_A": {"Cu": [2.46, 2.47, 2.49, 2.58, 2.58, 2.6, 2.6, 2.6, 2.68, 2.69, 2.71]}, "guest_Voronoi_volume_A3": 13.0, "largest_move_of_the_host_A": 0.09, "guest_Bader_charge_e": 1.63, "segregation_energy_eV": -0.05}}, {"form": "in place of Cu, 2.6 Å from the plane", "such_places_per_nm2": 13.99, "r²SCAN": {"site_without_the_guest": {"neighbours": "12 Cu at a mean 2.53 Å", "Voronoi_volume_A3": 11.5}, "guest_to_neighbours_A": {"Cu": [2.47, 2.47, 2.52, 2.55, 2.55, 2.55, 2.55, 2.57, 2.58, 2.59, 2.6, 2.65]}, "guest_Voronoi_volume_A3": 11.8, "largest_move_of_the_host_A": 0.05, "guest_Bader_charge_e": 1.75, "segregation_energy_eV": -0.03}}, {"form": "in place of Cu, 1.1 Å from the plane", "such_places_per_nm2": 13.99, "r²SCAN": {"site_without_the_guest": {"neighbours": "10 Cu at a mean 2.49 Å", "Voronoi_volume_A3": 11.8}, "guest_to_neighbours_A": {"Cu": [2.29, 2.44, 2.47, 2.47, 2.49, 2.49, 2.5, 2.64, 2.64, 2.66]}, "guest_Voronoi_volume_A3": 12.2, "largest_move_of_the_host_A": 0.08, "guest_Bader_charge_e": 1.68, "segregation_energy_eV": 0.01}}, {"form": "in place of Cu, 3.4 Å from the plane (the tightest site)", "such_places_per_nm2": 13.99, "r²SCAN": {"site_without_the_guest": {"neighbours": "12 Cu at a mean 2.53 Å", "Voronoi_volume_A3": 11.4}, "guest_to_neighbours_A": {"Cu": [2.42, 2.52, 2.52, 2.52, 2.52, 2.54, 2.54, 2.55, 2.58, 2.58, 2.63, 2.63]}, "guest_Voronoi_volume_A3": 11.6, "largest_move_of_the_host_A": 0.06, "guest_Bader_charge_e": 1.77, "segregation_energy_eV": 0.04}}, {"form": "on a site of Cu, whose atom it has pushed into a hole, on the plane", "such_places_per_nm2": 7.0, "r²SCAN": {"site_without_the_guest": {"neighbours": "12 Cu at a mean 2.63 Å", "Voronoi_volume_A3": 13.3}, "guest_to_neighbours_A": {"Cu": [2.42, 2.57, 2.58, 2.61, 2.61, 2.61, 2.62, 2.69, 2.69, 2.79, 2.79, 2.81, 2.81]}, "guest_Voronoi_volume_A3": 13.1, "largest_move_of_the_host_but_for_the_pushed_atom_A": 0.37, "guest_Bader_charge_e": 1.53, "segregation_energy_eV": 0.22}}], "lowest_form": {"segregation_energy_eV": {"r²SCAN": -0.16, "PBEsol": -0.2, "RPBE": -0.09}, "agreement": "The methods agree on the sign. In r²SCAN, PBEsol and RPBE the boundary binds the guest. They span 0.11 eV, or 55% of the largest.", "second_code": "On the same structures and the relaxations' k-points, VASP's r²SCAN differs from our DFT code's by +0.007 eV, or 4.4% of the value."}, "cohesion": {"method": "The cell is parted at the weakest cut that was found for the clean boundary (others may be as weak) by 13 Å of vacuum, with a dipole correction, and relaxed. The change in the work of separation is the guest's energy on the faces less that in its lowest form at the boundary (Rice and Wang's measure), so a positive one strengthens it and a negative one embrittles it. This is ideal brittle parting, with no plasticity, and it matters only as far as the guest gathers there. r²SCAN relaxed 7 of the potential's forms on the faces.", "lab_check": "This sort passed its lab check, of the sign of a guest's effect on cohesion in metals. Most of those measurements are loose, and the size of the change is unchecked.", "with_the_guest_in_its_lowest_form_on_or_just_under_either_face": {"form": "in place of Cu, 0.6 Å beneath the outermost plane of a face, though open to the vacuum", "r²SCAN": {"site_without_the_guest": {"neighbours": "9 Cu at a mean 2.51 Å"}, "guest_to_neighbours_A": {"Cu": [2.5, 2.5, 2.51, 2.54, 2.54, 2.57, 2.6, 2.61, 2.62]}, "largest_move_of_the_host_A": 0.06, "guest_Bader_charge_e": 1.45, "change_in_work_function_eV": 0.0, "segregation_energy_eV": -0.1}, "change_in_work_of_separation_eV_per_guest": {"r²SCAN": 0.06, "PBEsol": 0.07, "RPBE": 0.11}, "at_this_coverage": {"r²SCAN": {"J_m2": 0.01, "percent_of_the_clean_work": 0.4}}, "agreement": "The methods agree on the sign. In r²SCAN, PBEsol and RPBE it raises the work of separation of the boundary. They span 0.05 eV, or 45% of the largest."}, "with_the_guest_left_where_that_cut_finds_it": {"form": "in place of Cu, in the outermost plane of a face", "r²SCAN": {"site_without_the_guest": {"neighbours": "6 Cu at a mean 2.46 Å"}, "guest_to_neighbours_A": {"Cu": [2.47, 2.47, 2.49, 2.49, 2.5, 2.52]}, "largest_move_of_the_host_A": 0.04, "guest_Bader_charge_e": 1.18, "change_in_work_function_eV": -0.02, "segregation_energy_eV": -0.02}, "change_in_work_of_separation_eV_per_guest": {"r²SCAN": 0.14, "PBEsol": 0.15, "RPBE": 0.27}, "at_this_coverage": {"r²SCAN": {"J_m2": 0.03, "percent_of_the_clean_work": 0.9}}, "agreement": "The methods agree on the sign. In r²SCAN, PBEsol and RPBE it raises the work of this parting, which isn't the easiest. They span 0.13 eV, or 48% of the largest."}}, "structure": {"about": "The lowest form at the boundary, relaxed in r²SCAN, in Å, from the guest outwards. The boundary is normal to z.", "cell": [[10.727, 0.0, 0.0], [3.576, 7.995, 0.0], [0.0, 0.0, 24.686]], "atoms": "Al 0.00 0.00 0.00; Cu -1.81 1.52 -1.14; Cu 1.81 1.53 -1.14; Cu -1.81 1.52 1.14; Cu 1.80 -0.88 1.70; Cu 1.80 -0.89 -1.70; Cu 1.81 1.53 1.14; Cu -1.81 -0.89 1.69; Cu -1.81 -0.90 -1.70; Cu 0.00 0.67 -2.58; Cu 0.00 0.68 2.57; Cu 0.00 -2.46 1.14; Cu 0.00 -2.47 -1.13; Cu 0.00 3.10 -1.67; Cu 0.00 3.10 1.67; Cu 3.58 -0.03 0.00; Cu -3.59 -0.04 0.00; Cu 0.00 -1.69 3.41; Cu 0.00 -1.69 -3.41; Cu -1.80 3.96 0.00; Cu 1.80 3.97 0.00; Cu 3.59 0.67 -2.58; Cu 3.59 0.68 2.58; Cu -3.59 0.67 -2.58; Cu -3.59 0.68 2.58; Cu 1.79 2.31 -3.41; Cu -1.79 2.31 -3.41; Cu 1.79 2.31 3.41; Cu -1.80 2.31 3.41; Cu 3.58 -2.47 1.13; Cu 3.58 -2.48 -1.13; Cu -3.58 -2.49 1.13; Cu -3.58 -2.49 -1.13; Cu 1.79 -0.10 4.17; Cu 1.79 -0.11 -4.17; Cu -1.79 -0.11 -4.17; Cu -1.80 -0.11 4.17; Cu 1.79 -3.32 2.57; Cu 1.79 -3.32 -2.57; Cu -1.79 -3.33 2.56; Cu -1.79 -3.33 -2.56; Cu -3.59 3.11 -1.68; Cu 3.59 3.12 -1.68; Cu -3.59 3.11 1.68; Cu 3.59 3.12 1.68; Cu 0.00 1.49 -4.98; Cu 0.00 1.49 4.98; Cu 3.58 -1.69 3.41; Cu 3.58 -1.69 -3.41; Cu -3.58 -1.69 3.41; Cu -3.58 -1.69 -3.41; Cu 5.36 1.52 -1.13; Cu 5.36 1.52 1.13; Cu 0.00 3.88 -4.16; Cu -5.36 -0.89 1.68; Cu 0.00 3.89 4.16; Cu -5.36 -0.89 -1.68; Cu -1.79 -2.51 4.97; Cu 1.79 -2.50 4.97; Cu -1.79 -2.51 -4.97; Cu 1.79 -2.51 -4.97; Cu 0.00 -0.90 5.79; Cu 0.00 -0.90 -5.79; Cu 3.58 1.49 -4.98; Cu 3.58 1.50 4.98; Cu -3.58 1.49 -4.98; Cu -3.58 1.50 4.98; Cu 5.36 3.97 0.00; Cu 3.57 3.89 -4.16; Cu 3.57 3.89 4.16; Cu -3.58 3.89 -4.17; Cu -3.58 3.89 4.17; Cu 5.36 2.31 -3.41; Cu 5.36 2.32 3.41; Cu -5.36 -0.11 4.17; Cu -5.36 -0.11 -4.17; Cu 1.79 3.09 -5.79; Cu 1.79 3.10 5.79; Cu -1.79 3.09 -5.79; Cu -1.79 3.10 5.79; Cu -5.37 -3.33 2.57; Cu -5.37 -3.33 -2.57; Cu 1.79 0.69 -6.56; Cu 1.79 0.70 6.56; Cu -1.79 0.69 -6.56; Cu -1.79 0.70 6.57; Cu 3.58 -0.90 -5.79; Cu -3.58 -0.90 -5.79; Cu 3.58 -0.90 5.79; Cu -3.58 -0.90 5.79; Cu 0.00 -3.30 6.56; Cu 0.00 -3.30 -6.56; Cu 0.00 2.30 -7.38; Cu 0.00 2.30 7.38; Cu -5.36 -2.51 4.97; Cu -5.36 -2.51 -4.97; Cu -1.79 -1.70 7.38; Cu -1.79 -1.70 -7.38; Cu 1.79 -1.70 7.38; Cu 1.79 -1.70 -7.38; Cu -3.58 -3.30 6.56; Cu -3.58 -3.30 -6.56; Cu 3.58 -3.30 6.56; Cu 3.58 -3.30 -6.56; Cu 0.00 -0.10 -8.19; Cu 0.00 -0.10 8.19; Cu 5.36 3.10 -5.79; Cu 5.36 3.10 5.79; Cu 5.36 0.69 -6.57; Cu 5.36 0.70 6.57; Cu 3.57 2.30 -7.38; Cu 3.57 2.30 7.38; Cu -3.58 2.30 -7.38; Cu -3.58 2.30 7.38; Cu 3.58 -0.10 -8.19; Cu -3.58 -0.10 -8.19; Cu 3.58 -0.10 8.19; Cu -3.58 -0.10 8.19; Cu -1.79 1.48 -8.94; Cu 1.79 1.48 -8.94; Cu 1.79 1.48 8.94; Cu -1.79 1.48 8.94; Cu 1.79 3.90 -8.19; Cu -1.79 3.90 -8.19; Cu 1.79 3.90 8.19; Cu -1.79 3.90 8.19; Cu -5.36 -1.70 -7.38; Cu -5.36 -1.70 7.38; Cu 0.00 -2.52 -8.94; Cu 0.00 -2.52 8.94; Cu -3.58 -2.52 -8.94; Cu 3.58 -2.52 -8.94; Cu -3.58 -2.52 8.94; Cu 3.57 -2.52 8.94; Cu -1.79 -0.88 -9.78; Cu 1.79 -0.88 -9.78; Cu -1.79 -0.88 9.78; Cu 1.79 -0.88 9.78; Cu 0.00 3.12 9.78; Cu 0.00 3.12 -9.78; Cu 5.36 1.48 -8.94; Cu 5.36 1.48 8.94; Cu 5.36 3.90 -8.19; Cu 5.36 3.90 8.19; Cu 0.00 0.69 -10.67; Cu 0.00 0.69 10.67; Cu 3.58 3.12 -9.78; Cu 3.58 3.12 9.78; Cu -3.58 3.12 -9.78; Cu -3.58 3.12 9.78; Cu -5.36 -0.88 -9.78; Cu -5.36 -0.88 9.78; Cu 3.57 0.69 -10.67; Cu -3.58 0.69 -10.67; Cu 3.57 0.69 10.67; Cu -3.58 0.69 10.67; Cu 1.79 -3.31 -10.67; Cu -1.79 -3.31 -10.67; Cu 1.79 -3.31 10.67; Cu -1.79 -3.31 10.67; Cu 0.00 -1.72 -11.21; Cu 0.00 -1.72 11.21; Cu 1.79 2.27 -11.21; Cu -1.79 2.27 -11.21; Cu 1.79 2.27 11.21; Cu -1.79 2.27 11.21; Cu 3.58 -1.72 -11.21; Cu -3.58 -1.72 -11.21; Cu 3.58 -1.72 11.21; Cu -3.58 -1.72 11.21; Cu -5.36 -3.31 -10.67; Cu -5.36 -3.31 10.67; Cu 1.79 -0.18 -12.34; Cu -1.79 -0.18 -12.34; Cu 5.36 2.27 -11.21; Cu 5.36 2.27 11.21; Cu 0.00 3.82 -12.34; Cu 3.57 3.82 -12.34; Cu -3.58 3.82 -12.34; Cu -5.36 -0.18 -12.34"}, "run_times": ["relaxations with the learned potential PET-MAD, which propose the guest's sites, 3 runs (108 to 180 atoms): 103 to 224 s each on 16 vCPUs (AMD EPYC, Intel Xeon).", "r²SCAN relaxation in our DFT code, 5 runs (108 to 180 atoms): 95 to 259 s each on 8 vCPUs (AMD EPYC).", "r²SCAN single point, with a search for lower electronic states, in our DFT code (108 atoms): 354 s on 16 vCPUs (AMD EPYC).", "r²SCAN single point, with a search for lower electronic states, in our DFT code, 7 runs (108 to 181 atoms): 31 to 84 s each on one H200.", "PBEsol stresses of the perfect crystal, for its lattice, in our DFT code (1 atoms): 4 s on 16 vCPUs (AMD EPYC).", "PBEsol single point, with a search for lower electronic states, in our DFT code, 2 runs (108 atoms): 319 to 424 s each on 8 vCPUs (AMD EPYC).", "RPBE stresses of the perfect crystal, for its lattice, in our DFT code (1 atoms): 5 s on 16 vCPUs (AMD EPYC).", "RPBE single point, with a search for lower electronic states, in our DFT code, 2 runs (108 atoms): 466 to 614 s each on 8 vCPUs (AMD EPYC).", "r²SCAN relaxation in our DFT code, 5 runs (180 atoms): 10 to 17 s each on one H100.", "r²SCAN relaxation in our DFT code, 10 runs (180 to 181 atoms): 9 to 21 s each on one H200.", "r²SCAN relaxation in our DFT code (180 atoms): 157 s on 16 vCPUs (AMD EPYC).", "r²SCAN single point, with a search for lower electronic states, in our DFT code, 5 runs (180 atoms): 59 to 94 s each on one H100.", "PBEsol single point, with a search for lower electronic states, in our DFT code, 4 runs (180 atoms): 27 to 42 s each on one H200.", "RPBE single point, with a search for lower electronic states, in our DFT code, 3 runs (180 atoms): 26 to 36 s each on one H200.", "RPBE single point, with a search for lower electronic states, in our DFT code (180 atoms): 31 s on one H100.", "PBEsol single point, with a search for lower electronic states, in our DFT code (180 atoms): 823 s on 16 vCPUs (AMD EPYC).", "RPBE single point, with a search for lower electronic states, in our DFT code (180 atoms): 585 s on 16 vCPUs (AMD EPYC)."]}